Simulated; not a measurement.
{"formula": "ScPuS3", "space_group": "Pnma", "property": "effective masses", "method": {"name": "r²SCAN without spin–orbit coupling or phonons, as the bare bands' conductivity masses, averaged over each edge's carriers at 300 K", "program": "The DFT code and BoltzTraP2 26.3.1"}, "notes": ["A carrier's mass is the harmonic mean over directions.", "The distance to the next band is the least at one k-point, among the states within 0.1 eV of the edge.", "A density-of-states mass is that of one band with both spins which would hold as many carriers.", "The moments are held in their order, which a real crystal may have lost at 300 K. Another order, even of nearly the same energy, can halve or double a heavy mass.", "In reality an actinide's 5f bands are much changed by spin–orbit coupling and by correlation, which are left out, so the figures for any edge that is made of them are only a rough guide.", "Coordinates of k are in the reciprocal axes of the conventional cell.", "The remaining notes are on the crystal's structure and ground state.", "A partly filled 5f shell has several states in r²SCAN, and a calculation can end in one that is up to 0.1 eV per atom above the lowest, with another gap and another ranking of the magnetic orders.", "r²SCAN puts the filled 5f levels of plutonium too high and the empty ones too low, so the real gap may be much wider than r²SCAN's.", "With spin–orbit coupling a gap in r²SCAN is usually too narrow, so it needn't be nearer the real one than the gap without.", "r²SCAN can choose the wrong magnetic order, or give one to a crystal that really has none."], "caution": "Some of these results are doubtful; see the notes after them.", "values": {"electron_mass_mₑ": 11, "electron_masses_by_direction_mₑ": {"along c": 6.7, "along a": 12, "along b": 18}, "electron_density_of_states_mass_mₑ": 9.1, "effective_density_of_conduction_states_at_300_K_per_cm3": 6.9e+20, "conduction_bottom_at": "zone-boundary point k = (0, 0, 0.5)", "distance_to_the_next_conduction_band_of_its_spin_eV": 0.0, "distance_to_the_conduction_bottom_of_the_other_spin_eV": 0.77, "hole_mass_mₑ": 8.5, "hole_masses_by_direction_mₑ": {"along a": 7.4, "along b": 7.8, "along c": 11}, "hole_density_of_states_mass_mₑ": 4.3, "effective_density_of_valence_states_at_300_K_per_cm3": 2.3e+20, "valence_top_at": "Γ", "distance_to_the_next_valence_band_of_its_spin_eV": 0.0, "distance_to_the_valence_top_of_the_other_spin_eV": 0.85}, "structure": {"cell": {"a": 7.137, "b": 9.53, "c": 6.456}, "sites": [["Sc", "4a", 0, 0, 0], ["Pu", "4c", 0.099, 0.25, 0.4618], ["S", "4c", 0.4577, 0.25, 0.6337], ["S", "8d", 0.1875, 0.5656, 0.6784]], "relaxed_in": "r²SCAN", "starting_structure": "a guess, made by putting other elements into another crystal's structure, and relaxing or resizing it with learned potentials"}, "ground_state": {"method": "r²SCAN", "program": "dft", "energy_above_hull_meV_per_atom": 11, "magnetic_order": "ferromagnetic", "kind_of_order_is_decided_in_this_method": false}, "notes_on_the_results": {"notes": ["Two bands of one spin meet at the conduction bottom, to within 5 meV.", "HSE06 puts the conduction bottom near k = (0.17, 0, 0.33), so the electrons' masses may differ from these.", "The gap of these bands, 0.46 eV, is well under HSE06's, 2.30, so their edges may be other states than the real ones, or have other shapes.", "The remaining notes are on the crystal's structure and ground state.", "The ground state's moments on plutonium are the spins alone, without the orbital moments that spin–orbit coupling brings. The real moments on plutonium, and their order, may be quite different, or they may vanish.", "The magnetic order is undecided, since the lowest states are too close to rank with confidence.", "The gap depends on the order: in r²SCAN and on the same k-points, another state, with opposed spins and no net moment, has a gap that is 0.15 eV wider."], "on_the_method": {"known_error": "We have no test on magnets or on bands as narrow as its electrons' and holes', whose masses depend strongly on the functional, and whose real carriers often hop as small polarons."}}, "run_times": {"this_property": ["r²SCAN single point with band energies, 6 runs (20 atoms, 96 k-points, spin-polarised): from 92 s (bands at 30 k-points) to 4.9 min (bands at 320 k-points) on 16 vCPUs, summing to 17 min.", "BoltzTraP2, band interpolation and Boltzmann transport (20 atoms, 16 bands, 351 irreducible k-points): 6 s on 4 vCPUs (AMD EPYC).", "Together these used 4.6 vCPU-hours."]}}